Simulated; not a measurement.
{"series": "Reactions with SiH2Cl2 in the gas: exchange of ligands, by its Si–Cl, at a precursor's CH3CH(CH3)O", "what_changes": "the precursor, which may be a fragment of one or the product of its earlier exchanges, and may never have been made", "about": "These values are gathered from the members' own records, and the series may have further members that aren't given here. A pair of members is compared in the methods that have both. The methods disagree on it if two put it in opposite orders, each by more than any stated margin, and it's otherwise too close to tell if one is within that margin. Signs are counted likewise. A percentage is null where the mean size is within the margin. Agreement between methods doesn't show that they're right.", "quantities": [{"quantity": "the reaction's enthalpy at 298 K, in kJ/mol", "methods_and_checks": ["Single points in def2-TZVPD in PySCF, on ωB97X-D3(BJ) structures (or in a few cases ωB97X-V's) that the learned potential OrbMol-v2 proposed, with harmonic thermal terms. Each is one reaction of free molecules in the gas, which was listed by rule, and the pair may react faster in another way. Against measurements on small molecules, ωB97M-V missed three of our five marks. Its reaction enthalpies are off by 7 kJ/mol on average (8%) in 27 cases with no transition metal, which passed, and by 20 (24%) in 14 with one, which missed. Its 16 rates of abstraction are off threefold on average, which passed. Its 12 other rates are off twentyfold, and their changes between like cases by 106%, which missed. The worst are its only two of transition metals: Ti(NMe2)4 with NH3 is ten million times too slow, for no known reason, and Fe(CO)4 with H2, which changes spin, 20,000 times too fast. Its 20 activation energies are off by 7 kJ/mol (42%), which missed. In that order CCSD(T), which lacks that Ti case, is off by 6%, 16%, elevenfold, eightfold and 21%. Four more cases have no calculated rate. Nearly all the rates are of silanes and germanes, and none is of Mo, W, Ru, Rh or Ir, nor of an exchange between centres, a silylation, an addition to an oxo or a transfer of O."], "members": [{"member": "Al(CH3CH(CH3)O)(CH3)2 + SiH2Cl2 → Al(CH3)2Cl + SiH2ClOCH(CH3)2", "note": "Its own record has doubts.", "ωB97M-V": -44.7, "PW6B95-D3(BJ)": -44.3, "PBE0-D3(BJ)": -44.0, "r²SCAN-D4": -44.0}, {"member": "Ti(CH3CH(CH3)O)4 + SiH2Cl2 → Ti(CH3CH(CH3)O)3Cl + SiH2ClOCH(CH3)2", "note": "Its own record has doubts.", "ωB97M-V": -44.8, "PW6B95-D3(BJ)": -42.5, "PBE0-D3(BJ)": -43.1, "r²SCAN-D4": -46.7}], "agreement": {"margin": 4.0, "all methods": {"on_each_member's_sign": {"agree": 2, "disagree": 0}, "on_each_pair's_order": {"agree": 0, "disagree": 0, "too_close_to_tell": 1}}, "PW6B95-D3(BJ) against ωB97M-V": {"on_each_member's_sign": {"agree": 2, "disagree": 0}, "on_each_pair's_order": {"agree": 0, "disagree": 0, "too_close_to_tell": 1}, "mean_difference": 1.35, "mean_absolute_difference_as_percent_of_the_mean_size": 3.0, "mean_absolute_difference_in_changes_between_members_as_percent_of_their_mean_size": null}, "PBE0-D3(BJ) against ωB97M-V": {"on_each_member's_sign": {"agree": 2, "disagree": 0}, "on_each_pair's_order": {"agree": 0, "disagree": 0, "too_close_to_tell": 1}, "mean_difference": 1.2, "mean_absolute_difference_as_percent_of_the_mean_size": 2.7, "mean_absolute_difference_in_changes_between_members_as_percent_of_their_mean_size": null}, "r²SCAN-D4 against ωB97M-V": {"on_each_member's_sign": {"agree": 2, "disagree": 0}, "on_each_pair's_order": {"agree": 0, "disagree": 0, "too_close_to_tell": 1}, "mean_difference": -0.6, "mean_absolute_difference_as_percent_of_the_mean_size": 2.9, "mean_absolute_difference_in_changes_between_members_as_percent_of_their_mean_size": null}}}]}